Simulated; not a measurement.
{"property": "segregation of a dopant, solute or vacancy to a planar fault", "host": "GaP", "host_structure": "zinc-blende", "fault": "intrinsic stacking fault on (1 1 1)", "guest": "Ge on a site of P, at a charge of −1", "series": ["Guests on sites of P at the intrinsic stacking fault on (1 1 1) in zinc-blende GaP"], "definition": "A segregation energy is that of the cell with the guest at a site, less that with it at the reference, 12.2 Å from the fault's middle. A negative one means that the fault binds the guest. The cell has a uniform background of opposite charge, and no free carriers. The record is for this charge alone, which needn't be the stable one. The fault is polar: in r²SCAN an electron's potential energy steps by −0.003 eV across it, as the height rises towards the cation face. So a negative guest lies 0.003 eV higher anywhere below the fault, until free carriers screen the step. Its energies are shifted to count from the crystal on the other side, with the repeated cell's own field taken out. Every method takes r²SCAN's step, so they agree more than they otherwise would. ", "method": "r²SCAN in VASP 6.6.1, with plane waves and PAW, in a fixed periodic cell of 192 sites, in which the faults lie 25 Å apart and the guest 13.4 Å from its images. The learned potential PET-MAD, which knows no charge, relaxed 24 starts, with the guest or its neighbours pushed off each site. r²SCAN relaxed every atom, from each ideal site, shaken and without symmetry. It took the PAW files P, Ga and Ge_d, and our own optimiser moved the atoms. Any Bader charges are critic2's, on VASP's grid, and any moments are within the PAW spheres. The plane waves had a cutoff of 390 eV, with Gaussian smearing of 0.01 eV, and energies are taken to zero width. The k-mesh was 2×2×1, shifted off Γ. Each final structure was run with and without spin, unless it had closed shells and a gap of over 0.4 eV, and the lower state kept. HSE06 and PBEsol repeated the main sites as single points on r²SCAN's structures, at 390 and 390 eV. The structures were scaled by 1.001 for PBEsol, which brings the pure host to that functional's own volume. HSE06 began from r²SCAN's spin, at the one k-point (¼, ¼, ¼) and with a coarser grid for the orbitals, and its energies add r²SCAN's change from those to its own mesh and grid. There is no spin–orbit coupling, and no vibration or temperature. Neighbours are listed out to 2.89 Å, or to 1.22 times the nearest one's distance if that is more. The clean fault's and the perfect crystal's values are from smaller cells, with their own meshes and cutoffs. VASP's warning BRMIX is harmless where it comes from starting a charged cell with neutral atoms' densities.", "known_errors": "No segregation energy has been checked against a measurement. Wider or longer cells moved ten guests' energies by 0.003 eV (3%) on average, and at most by 0.019. A search with about three times the starts, and harder shakes, changed one of 32 cases drawn at random by over 0.01 eV: an interstitial H, by 0.08. None of those guests had a lone pair. Any checks and tests that are quoted were made in another program, our DFT code, on like cells. On 33 cases in semiconductors, the two programs' segregation energies differed on average by 0.005 eV (2%) in r²SCAN and 0.004 (2%) in HSE06, and at most by 0.04 of 1.5 eV.", "segregation_energy_on_the_site_nearest_the_fault's_middle_eV": {"r2SCAN": -0.001, "HSE06": -0.003, "PBEsol": 0.002}, "agreement": "Every method is within 0.01 of zero.", "lowest_site_near_the_fault": {"height_ang": 2.78, "segregation_energy_eV": {"r2SCAN": -0.006, "HSE06": -0.005, "PBEsol": -0.004}}, "sites": [{"height_ang": -0.4, "segregation_energy_eV": {"r2SCAN": -0.001, "HSE06": -0.003, "PBEsol": 0.002}, "r2SCAN": {"without_the_guest": {"stacking": "hexagonal", "neighbours_ang": "3 Ga at 2.369, 1 Ga at 2.377"}, "neighbours_ang": "3 Ga at 2.373, 1 Ga at 2.381", "move_off_the_site_ang": 0.01, "bader_charge_e": -0.4, "gap_on_a_mesh_that_misses_the_band_edges_eV": 1.81}}, {"height_ang": 2.78, "segregation_energy_eV": {"r2SCAN": -0.006, "HSE06": -0.005, "PBEsol": -0.004}, "r2SCAN": {"without_the_guest": {"stacking": "hexagonal", "neighbours_ang": "3 Ga at 2.368, 1 Ga at 2.377"}, "neighbours_ang": "3 Ga at 2.370, 1 Ga at 2.382", "move_off_the_site_ang": 0.0, "bader_charge_e": -0.4, "gap_on_a_mesh_that_misses_the_band_edges_eV": 1.83}}, {"height_ang": -3.57, "segregation_energy_eV": {"r2SCAN": 0.004}, "r2SCAN": {"without_the_guest": {"stacking": "cubic", "neighbours_ang": "4 Ga at 2.368"}, "neighbours_ang": "4 Ga at 2.371", "move_off_the_site_ang": 0.0, "bader_charge_e": -0.4, "gap_on_a_mesh_that_misses_the_band_edges_eV": 1.81}}, {"height_ang": 5.93, "segregation_energy_eV": {"r2SCAN": -0.001}, "r2SCAN": {"without_the_guest": {"stacking": "cubic", "neighbours_ang": "4 Ga at 2.367"}, "neighbours_ang": "4 Ga at 2.369", "move_off_the_site_ang": 0.0, "bader_charge_e": -0.4, "gap_on_a_mesh_that_misses_the_band_edges_eV": 1.84}}, {"height_ang": -9.88, "segregation_energy_eV": {"r2SCAN": 0.003}, "r2SCAN": {"without_the_guest": {"stacking": "cubic", "neighbours_ang": "4 Ga at 2.367"}, "neighbours_ang": "4 Ga at 2.369", "move_off_the_site_ang": 0.0, "bader_charge_e": -0.4, "gap_on_a_mesh_that_misses_the_band_edges_eV": 1.8}}, {"height_ang": 12.24, "role": "the reference", "stands_at_eV": 0.0, "r2SCAN": {"without_the_guest": {"stacking": "cubic", "neighbours_ang": "4 Ga at 2.367"}, "neighbours_ang": "4 Ga at 2.369", "move_off_the_site_ang": 0.0, "bader_charge_e": -0.4, "gap_on_a_mesh_that_misses_the_band_edges_eV": 1.8}}], "clean_fault_r2SCAN": {"energy_mJ_per_m2": 45.1, "expansion_along_the_normal_ang": 0.031, "volume_for_each_site_ang3": 20.44}, "perfect_crystal_r2SCAN": {"space_group": "F-43m (216)", "unstrained_cell_to_which_the_indices_refer": {"a_ang": 5.466, "b_ang": 5.466, "c_ang": 5.466, "alpha": 90.0, "beta": 90.0, "gamma": 90.0}, "bulk_modulus_at_fixed_shape_and_sites_GPa": 91, "unstrained_gap_on_its_own_denser_mesh_eV": 1.9}, "structures_r2SCAN": {"about": "The atoms are those nearest the guest, in Å from it, with z along the fault's normal.", "cell_ang": [[11.596, -6.695, 0.0], [0.0, 13.39, 0.0], [0.0, 0.0, 25.28]], "at_a_height_of_-0.4_ang": ["Ge 0.000 0.000 0.000", "Ga 1.935 1.117 0.800", "Ga 0.000 -2.235 0.800", "Ga -1.935 1.117 0.800", "Ga 0.000 0.001 -2.381", "P 3.887 0.013 0.010", "P 1.932 -3.373 0.010", "P -3.887 0.013 0.010", "P -1.955 3.360 0.010", "P 1.956 3.360 0.010", "P -1.932 -3.373 0.010", "P 1.936 1.118 -3.196", "P 0.000 -2.235 -3.196", "P -1.936 1.118 -3.196", "P 1.948 1.125 3.191", "P -0.001 -2.250 3.191", "P -1.949 1.125 3.191", "Ga -0.001 0.000 3.942"], "at_the_reference": ["Ge 0.000 0.000 0.000", "Ga -1.935 -1.117 0.787", "Ga 0.000 2.234 0.787", "Ga 1.935 -1.117 0.787", "Ga 0.000 0.000 -2.370", "P 1.934 3.370 0.007", "P 3.886 -0.010 0.007", "P 1.952 -3.361 0.006", "P -3.886 -0.010 0.007", "P -1.935 3.370 0.007", "P -1.952 -3.361 0.007", "P -1.953 -1.127 3.168", "P 1.936 1.117 -3.181", "P -0.001 2.255 3.168", "P 1.952 -1.127 3.167", "P -1.936 1.117 -3.181", "P 0.000 -2.236 -3.181"]}, "run_times": ["r²SCAN relaxation of the perfect crystal, in VASP (2 atoms): 101 s on 16 vCPUs (AMD EPYC).", "r²SCAN relaxation of a fault, with single points of it and of the perfect crystal, in VASP, 2 runs (16 to 28 atoms): 379 to 705 s each on 32 vCPUs (AMD EPYC).", "a search of a guest's sites and forms on the learned potential PET-MAD (192 atoms): 91 s on 16 vCPUs (AMD EPYC).", "r²SCAN runs of the wide cell without a guest, in VASP, 2 runs (192 atoms): 568 to 2,044 s each on 32 vCPUs (AMD EPYC).", "r²SCAN relaxation and single point of a guest at one site, in VASP, 6 runs (192 atoms): 1,679 to 3,106 s each on 32 vCPUs (AMD EPYC).", "HSE06 single points on r²SCAN's structures, in VASP, 3 runs (192 atoms): 1,789 to 2,673 s each on 32 vCPUs (AMD EPYC, Intel Xeon).", "PBEsol search for the perfect crystal's volume, in VASP (2 atoms): 11 s on 16 vCPUs (AMD EPYC).", "PBEsol single points on r²SCAN's structures, in VASP, 3 runs (192 atoms): 251 to 305 s each on 32 vCPUs (AMD EPYC)."]}